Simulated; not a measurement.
{"series": "Single impacts of H at 25 eV on Si(100)-(2×1), with one F on each dimer atom, along the normal", "what_changes": "the aim", "about": "These values are gathered from the members' own records, and the series may have further members that aren't given here. A pair of members is compared in the methods that have both. The methods disagree on it if two put it in opposite orders, each by more than any stated margin, and it's otherwise too close to tell if one is within that margin. Signs are counted likewise. A percentage is null where the mean size is within the margin. Agreement between methods doesn't show that they're right.", "quantities": [{"quantity": "the greatest kinetic energy of any of the slab's atoms, in eV", "methods_and_checks": ["Each value is from one trajectory of a neutral atom into a slab at rest, by Born–Oppenheimer dynamics in VASP in the functional that is named. It hasn't been checked against measurements."], "members": [{"member": "a point 0.1 Å from the highest Si atom", "note": "Its own record lists a doubt.", "r²SCAN": 2.27}, {"member": "point 1 of an evenly scattered sequence", "note": "Its own record lists a doubt.", "r²SCAN": 2.34}]}, {"quantity": "the potential energy at the step with the greatest force on the projectile, in eV", "methods_and_checks": ["Single points in VASP on structures from one r²SCAN trajectory for each member, counted from the slab at rest and the projectile far away. All the methods share those structures, and what an impact leaves is partly chance, so their agreement doesn't make a jump between members a trend. No such energy has been checked against a measurement."], "members": [{"member": "a point 0.1 Å from the highest Si atom", "note": "Its own record lists a doubt.", "r²SCAN": 18.78, "r²SCAN+rVV10": 18.74, "PBEsol": 18.42, "RPBE": 18.84}, {"member": "point 1 of an evenly scattered sequence", "note": "Its own record lists a doubt.", "r²SCAN": 18.48, "r²SCAN+rVV10": 18.44, "PBEsol": 18.09, "RPBE": 18.64}], "agreement": {"margin": 0.2, "all methods": {"on_each_member's_sign": {"agree": 2, "disagree": 0}, "on_each_pair's_order": {"agree": 0, "disagree": 0, "too_close_to_tell": 1}}, "r²SCAN+rVV10 against r²SCAN": {"on_each_member's_sign": {"agree": 2, "disagree": 0}, "on_each_pair's_order": {"agree": 1, "disagree": 0}, "mean_difference": -0.04, "mean_absolute_difference_as_percent_of_the_mean_size": 0.2, "mean_absolute_difference_in_changes_between_members_as_percent_of_their_mean_size": 0.0}, "PBEsol against r²SCAN": {"on_each_member's_sign": {"agree": 2, "disagree": 0}, "on_each_pair's_order": {"agree": 1, "disagree": 0}, "mean_difference": -0.375, "mean_absolute_difference_as_percent_of_the_mean_size": 2.0, "mean_absolute_difference_in_changes_between_members_as_percent_of_their_mean_size": 10.0}, "RPBE against r²SCAN": {"on_each_member's_sign": {"agree": 2, "disagree": 0}, "on_each_pair's_order": {"agree": 0, "disagree": 0, "too_close_to_tell": 1}, "mean_difference": 0.11, "mean_absolute_difference_as_percent_of_the_mean_size": 0.6, "mean_absolute_difference_in_changes_between_members_as_percent_of_their_mean_size": 33.3}}}]}